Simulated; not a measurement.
{"material": "Fm-3m Cu(111) on R-3m MgB₉N(0001)", "family": "metals on semiconductors and insulators", "design": {"substrate": "MgB9N", "film": "Cu", "fit": 1}, "method": "One abrupt interface between two stoichiometric slabs in vacuum, at 0 K, with the film strained to the substrate. Indices are on the axes of each space group's standard setting. Each crystal was relaxed beforehand in r²SCAN+rVV10 in VASP. The learned potential PET-MAD ranked its faces and endings, and with D3 chose the arrangement, and but for magnetic metals and some other magnets set the film's thinning and inner displacements and each slab's far face, which DFT holds as they are. r²SCAN+rVV10 in our DFT code (PAW, 480 eV, dipole correction) relaxed up to 6 Å on each side of the interface, and the same atoms of each slab alone, for up to three pairs of endings. The values are those of the pair with the highest work of separation less the cost of its two cuts, which is the potential's less what the bare slabs gain in DFT. Band edges are those of the unstrained bulk crystals in HSE06, plus any spin–orbit shift from r²SCAN in VASP, lined up by the atoms' potentials in each slab's middle, and followed to the interface along any field there.", "check_against_measurements": {"summary": "The barriers were compared with published measurements on 249 pairs, whatever face was measured and with a pair's two barriers related by its measured gap, and were 0.45 eV off for electrons and 0.53 for holes (root mean square), with the largest misses on wide gaps. Their differences between two substrates under one metal beat predicting none, though for electrons only narrowly without the gaps of over 5 eV, but those between two metals on one substrate didn't: they were 0.44 eV off against 0.38, though 70% of those measured at 0.2 eV or more had the right sign. The works were compared with those of 62 pairs, mostly from liquid drops on ceramics or glass and then raised by 28% (the median by which the solid metals' calculated surface energies exceed their liquids' measured surface tensions), and were 0.76 J/m² too high on average, most of all on nitrides, SiC and diamond, and their differences were worse than predicting none (1.04 against 0.54 J/m²). The dipole is unchecked. Where two metals' barriers were calculated to differ by 0.65 eV or more, the measured difference was typically a third of that, so a ranking of metals is the calculation's, and may not hold in real contacts. The 25 electron barriers that were calculated at 0.6 eV or less, with 1.5 eV or more for holes, were 0.5 eV too low on average. About a fifth of the library was added after this comparison: most of its magnets, ordered alloys and semimetals, every crystal of over 24 atoms, and those with Pr, Nd or a noble gas. Eleven electron barriers with those metals, seven of them Cr's, were then 0.77 eV off, or 0.43 without Cr on BN, which was 2.2 eV too low. Three more were stopped unfinished.", "properties": {"electron barrier": {"bar": "missed, with an error in a change of substrate of 0.63 eV, against a bar of 0.40 and 1.31 for predicting no change", "least_change_taken_as_resolved": "0.65 eV"}, "hole barrier": {"bar": "missed, with an error in a change of substrate of 0.80 eV, against a bar of 0.40 and 1.71 for predicting no change", "least_change_taken_as_resolved": "0.8 eV"}}, "failed": {"a barrier's change between two metals on one substrate": "an error of 0.44 eV, against a bar of 0.40 and 0.38 for predicting no change", "work of separation": "an error in a change of 1.04 J/m², against a bar of 0.45 and 0.54 for predicting no change"}}, "warnings": ["Nothing tests whether the two crystals would react, or whether this interface could be grown. Other faces, endings or oxygen contents can give very different values."], "caution": "Some of these results are doubtful; see the notes after them.", "substrate": {"formula": "MgB9N", "space_group": "R-3m", "lattice_lengths_A": [5.476, 5.476, 19.963], "face": "(0001)", "cells_in_the_ending": 1, "outer_planes_before_relaxing": "MgB₃, B₃ at 1.4 Å, N at 2.1 Å, B₃ at 2.4 Å", "hse06_gap_eV": 2.35, "r2scan_rvv10_gap_without_spin_orbit_coupling_eV": 1.86, "spin_orbit_coupling_included": false, "bare_ionisation_energy_eV": 5.35, "bare_electron_affinity_eV": 3.0}, "film": {"formula": "Cu", "space_group": "Fm-3m", "lattice_lengths_A": [3.569, 3.569, 3.569], "face": "(111)", "cells_in_the_ending": 1, "outer_planes_before_relaxing": "Cu, Cu at 2.1 Å", "note": "The lattice lengths are the unstrained crystal's, and the bare levels the strained film's.", "bare_work_function_eV": 4.73}, "fit": "13 cells of Cu(111) on 3 of MgB₉N(0001), with [13-4] along [10-10], in 77.9 Å² and 276 atoms; the film is strained by +4.2% and +4.2% in the plane and −2.8% along its normal", "values": {"electron_barrier_eV": 1.43, "hole_barrier_eV": 0.93, "work_of_separation_J_per_m2": 2.83, "shortest_distance_across_A": 2.09, "interface_dipole_eV": 0.3}, "standard_errors": {}, "definitions": {"electron_barrier_eV": "The substrate's conduction edge less the Fermi level.", "hole_barrier_eV": "The Fermi level less the substrate's valence edge.", "work_of_separation_J_per_m2": "The energy to part the interface into two relaxed slabs, with the film still strained.", "shortest_distance_across_A": "The shortest distance between an atom of the substrate and one of the film.", "interface_dipole_eV": "How far joining raises the film's levels against the substrate's, from where a common vacuum level puts them."}, "search": ["the learned potential PET-MAD, with D3's dispersion, relaxed 32 placings, and has a work of separation of 3.10 J/m² for this one", "MgB₉N ends, before relaxing and in one cell of its face, in MgB₃, B₃ at 1.4 Å, N at 2.1 Å, B₃ at 2.4 Å"], "other_endings": [], "bonding": "shortest distance across 2.09 Å (Cu–B, the film's atom first); contacts within 1.17 times their covalent radii and 0.7 Å of both atoms' shortest: Cu–B 23.1 per nm² at 2.09–2.25 Å, Cu–Mg 15.4 per nm² at 2.52–2.76 Å", "structure": {"cell_A": [[0.0, 9.484, 0.0], [-8.214, -4.742, 0.0], [0.0, 0.0, 44.8]], "symbols": "Mg B B B B B B N B B B B B B N B B B B B B Mg Mg B B B B B B N B B B B B B N B B B B B B Mg Mg B B B B B B N B B B B B B N B B B B B B Mg Mg B B B B B B N B B B B B B N B B B B B B Mg Mg B B B B B B N B B B B B B N B B B B B B Mg Mg B B B B B B N B B B B B B N B B B B B B Mg Mg B B B B B B N B B B B B B N B B B B B B Mg Mg B B B B B B N B B B B B B N B B B B B B Mg Mg B B B B B B N B B B B B B N B B B B B B Mg Cu Cu Cu Cu Cu Cu Cu Cu Cu Cu Cu Cu Cu Cu Cu Cu Cu Cu Cu Cu Cu Cu Cu Cu Cu Cu Cu Cu Cu Cu Cu Cu Cu Cu Cu Cu Cu Cu Cu Cu Cu Cu Cu Cu Cu Cu Cu Cu Cu Cu Cu Cu Cu Cu Cu Cu Cu Cu Cu Cu Cu Cu Cu Cu Cu Cu Cu Cu Cu Cu Cu Cu Cu Cu Cu Cu Cu Cu", "substrate_atoms": 198, "positions_from_the_learned_potential_A": [[-2.76, 4.75, 7.26], [-1.93, 2.05, 7.36], [-3.54, 2.05, 7.37], [-2.74, 0.66, 7.37], [-6.35, 2.66, 8.51], [-4.61, 2.66, 8.51], [-5.48, 4.17, 8.51], [-2.74, 4.74, 9.33], [-4.03, 4.0, 9.6], [-6.92, 4.0, 9.6], [-5.47, 1.49, 9.6], [-1.45, 2.32, 10.21], [-4.02, 2.32, 10.21], [-2.74, 0.1, 10.21], [-2.74, 1.58, 10.56], [-4.59, 3.67, 11.26], [-6.36, 3.67, 11.26], [-5.47, 2.14, 11.26], [-3.61, 4.24, 12.51], [-7.34, 4.24, 12.51], [-5.48, 1.01, 12.51], [-2.74, 1.58, 12.65], [-5.48, 3.16, 13.81], [-4.6, 0.5, 13.96], [-0.87, 0.5, 13.96], [-2.74, 3.74, 13.96], [-3.62, 1.07, 15.21], [-1.85, 1.07, 15.21], [-2.74, 2.6, 15.21], [-5.48, 3.16, 15.9], [-6.76, 2.42, 16.24], [-4.19, 2.42, 16.24], [-5.48, 4.64, 16.24], [-4.19, 0.74, 16.88], [-1.28, 0.74, 16.88], [-2.74, 3.26, 16.88], [-5.48, 0.0, 17.22], [-1.85, 2.09, 17.91], [-3.62, 2.09, 17.91], [-2.74, 0.56, 17.91], [-6.35, 2.66, 19.17], [-4.6, 2.66, 19.17], [-5.48, 4.17, 19.17], [-5.48, 0.0, 19.31], [-2.74, 1.58, 20.47], [-4.6, 3.66, 20.61], [-6.35, 3.66, 20.61], [-5.48, 2.16, 20.61], [-3.62, 4.24, 21.86], [-7.33, 4.24, 21.85], [-5.48, 1.02, 21.85], [-2.74, 1.58, 22.56], [-4.02, 0.84, 22.9], [-1.46, 0.84, 22.91], [-2.74, 3.06, 22.91], [-4.19, 3.9, 23.51], [-6.76, 3.91, 23.51], [-5.48, 1.67, 23.52], [-5.48, 3.16, 23.74], [-4.59, 0.52, 24.58], [-0.9, 0.5, 24.6], [-2.74, 3.7, 24.63], [-3.65, 1.02, 25.9], [-1.95, 0.98, 25.87], [-2.77, 2.54, 25.93], [-5.38, 3.45, 25.72], [-5.5, 0.01, 7.26], [-4.67, -2.69, 7.36], [-6.28, -2.69, 7.37], [-5.47, 5.4, 7.37], [-0.87, 2.66, 8.51], [-7.34, -2.08, 8.51], [-8.21, -0.57, 8.51], [-5.48, -0.0, 9.33], [-6.76, -0.74, 9.6], [-1.45, 4.0, 9.6], [-8.21, -3.25, 9.6], [-4.19, 7.06, 10.21], [-6.76, -2.42, 10.21], [-5.48, 4.84, 10.21], [-5.47, 6.32, 10.56], [-7.33, -1.07, 11.26], [-0.88, 3.67, 11.26], [-8.21, -2.6, 11.26], [-6.35, -0.5, 12.51], [-1.87, 4.24, 12.51], [-8.21, -3.74, 12.51], [-5.48, 6.32, 12.65], [-0.0, 3.16, 13.81], [-7.34, 5.25, 13.96], [-3.61, 5.25, 13.96], [-5.48, -1.01, 13.96], [-6.36, 5.81, 15.21], [-4.59, 5.81, 15.21], [-5.48, -2.14, 15.21], [-0.0, 3.16, 15.9], [-1.28, 2.42, 16.24], [-6.93, -2.32, 16.24], [-0.0, 4.64, 16.24], [-6.93, 5.48, 16.88], [-4.02, 5.48, 16.88], [-5.48, -1.48, 16.88], [-8.21, -4.74, 17.22], [-4.59, 6.83, 17.91], [-6.36, -2.65, 17.91], [-5.48, 5.3, 17.91], [-0.87, 2.66, 19.17], [-7.34, -2.08, 19.17], [-8.21, -0.57, 19.17], [-8.21, 4.74, 19.31], [-5.48, -3.16, 20.47], [-7.34, -1.08, 20.61], [-0.87, 3.66, 20.61], [-0.0, 2.16, 20.61], [-6.36, -0.51, 21.85], [-1.86, 4.24, 21.86], [-0.0, 1.01, 21.85], [-5.48, -3.16, 22.56], [-6.76, -3.9, 22.91], [-4.19, 5.58, 22.92], [-5.47, -1.68, 22.9], [-6.92, -0.84, 23.52], [-1.28, 3.91, 23.51], [-0.01, 1.67, 23.51], [-8.21, -1.58, 23.74], [-7.34, -4.21, 24.6], [-3.64, 5.26, 24.63], [-5.47, -1.02, 24.58], [-6.39, -3.55, 25.86], [-4.63, 5.87, 25.93], [-5.5, -2.09, 25.9], [-0.3, 3.1, 25.72], [-0.03, 0.01, 7.26], [-7.41, 2.05, 7.36], [-0.8, 6.79, 7.37], [-8.21, 0.66, 7.37], [-3.61, 7.4, 8.51], [-1.87, 7.4, 8.51], [-2.74, -0.57, 8.51], [-8.21, 4.74, 9.33], [-1.29, 8.74, 9.6], [-4.19, -0.74, 9.6], [-2.74, 6.23, 9.6], [-6.93, 2.32, 10.21], [-1.28, 7.06, 10.21], [-8.21, 0.1, 10.21], [-8.21, 1.58, 10.56], [-1.85, 8.41, 11.26], [-3.62, -1.07, 11.26], [-2.74, 6.89, 11.26], [-0.87, 8.98, 12.51], [-4.6, -0.5, 12.51], [-2.74, 5.75, 12.51], [-8.21, 1.58, 12.65], [-2.74, 7.9, 13.81], [-1.87, 5.25, 13.96], [-6.35, 0.5, 13.96], [-8.21, 3.74, 13.96], [-0.89, 5.81, 15.21], [-7.33, 1.07, 15.21], [-0.0, 7.35, 15.21], [-2.74, 7.9, 15.9], [-4.02, 7.16, 16.24], [-1.45, 7.16, 16.24], [-2.74, -0.1, 16.24], [-1.45, 5.48, 16.88], [-6.76, 0.74, 16.88], [-8.21, 3.26, 16.88], [-2.74, 4.74, 17.22], [-7.33, 2.09, 17.91], [-0.89, 6.83, 17.91], [-8.21, 0.56, 17.91], [-3.61, 7.4, 19.17], [-1.87, 7.4, 19.17], [-2.74, -0.57, 19.17], [-2.74, 4.74, 19.31], [-0.0, 6.32, 20.47], [-1.87, 8.41, 20.61], [-3.61, -1.08, 20.61], [-2.74, 6.9, 20.61], [-0.88, 8.97, 21.85], [-4.6, -0.51, 21.85], [-2.74, 5.76, 21.86], [-0.0, 6.32, 22.56], [-1.28, 5.58, 22.91], [-6.93, 0.84, 22.91], [-8.21, 3.06, 22.91], [-1.45, 8.64, 23.51], [-4.03, -0.83, 23.52], [-2.74, 6.42, 23.52], [-2.74, 7.9, 23.74], [-1.84, 5.26, 24.63], [-6.36, 0.51, 24.58], [-8.19, 3.72, 24.6], [-0.82, 5.81, 25.93], [-7.28, 1.06, 25.9], [-8.09, 2.56, 25.87], [-2.54, 7.67, 25.72], [-2.73, 4.73, 37.54], [-1.26, 5.1, 35.57], [-2.31, 6.2, 33.59], [-2.73, 4.74, 31.65], [-1.24, 5.0, 29.69], [-2.07, 6.06, 27.71], [-4.63, 2.91, 37.54], [-3.15, 3.27, 35.57], [-4.2, 4.37, 33.59], [-4.65, 2.87, 31.62], [-3.25, 3.32, 29.69], [-4.19, 4.65, 27.7], [-2.1, 2.18, 37.54], [-0.62, 2.54, 35.57], [-1.67, 3.64, 33.59], [-2.04, 2.24, 31.61], [-0.45, 2.6, 29.58], [-1.92, 3.5, 27.71], [-6.52, 1.09, 37.54], [-5.05, 1.45, 35.57], [-6.1, 2.55, 33.59], [-6.55, 1.08, 31.59], [-5.15, 1.41, 29.57], [-6.61, 2.25, 27.56], [-3.99, 0.36, 37.54], [-2.52, 0.72, 35.57], [-3.57, 1.82, 33.59], [-3.99, 0.39, 31.59], [-2.47, 0.9, 29.64], [-4.05, 2.18, 27.62], [-1.47, -0.37, 37.54], [-8.21, 4.73, 35.57], [-1.04, 1.09, 33.59], [-1.47, -0.34, 31.6], [-8.2, 4.74, 29.63], [-0.81, 1.21, 27.62], [-0.2, 4.0, 37.54], [-6.94, -0.37, 35.57], [-7.99, 0.72, 33.59], [-0.15, 4.01, 31.62], [-6.84, -0.44, 29.57], [-8.07, 0.14, 27.62], [-5.89, -1.47, 37.54], [-4.42, -1.1, 35.57], [-5.47, -0.0, 33.59], [-5.86, -1.48, 31.59], [-4.4, -0.98, 29.57], [-5.47, -0.01, 27.16], [-3.36, 7.29, 37.54], [-1.89, 7.65, 35.57], [-2.94, -0.73, 33.59], [-3.38, 7.34, 31.62], [-2.01, 7.78, 29.58], [-2.95, -0.15, 27.56], [-0.84, 6.56, 37.54], [-7.58, 2.18, 35.57], [-0.41, 8.02, 33.59], [-0.9, 6.58, 31.61], [-7.74, 2.14, 29.64], [-0.63, 8.17, 27.63], [-7.79, -3.29, 37.54], [-6.31, -2.93, 35.57], [-7.36, -1.83, 33.59], [-7.75, -3.3, 31.6], [-6.17, -3.04, 29.64], [-6.87, -2.11, 27.56], [-5.26, 5.46, 37.54], [-3.78, 5.83, 35.57], [-4.83, -2.56, 33.59], [-5.23, 5.39, 31.61], [-3.7, 5.9, 29.69], [-4.29, -2.33, 27.61], [-7.15, 3.64, 37.54], [-5.68, 4.0, 35.57], [-6.73, 5.1, 33.59], [-7.17, 3.62, 31.6], [-5.72, 3.84, 29.58], [-6.73, 4.84, 27.63]], "relaxed_positions_A": [[-2.76, 4.75, 7.26], [-1.93, 2.05, 7.36], [-3.54, 2.05, 7.37], [-2.74, 0.66, 7.37], [-6.35, 2.66, 8.51], [-4.61, 2.66, 8.51], [-5.48, 4.17, 8.51], [-2.74, 4.74, 9.33], [-4.03, 4.0, 9.6], [-6.92, 4.0, 9.6], [-5.47, 1.49, 9.6], [-1.45, 2.32, 10.21], [-4.02, 2.32, 10.21], [-2.74, 0.1, 10.21], [-2.74, 1.58, 10.56], [-4.59, 3.67, 11.26], [-6.36, 3.67, 11.26], [-5.47, 2.14, 11.26], [-3.61, 4.24, 12.51], [-7.34, 4.24, 12.51], [-5.48, 1.01, 12.51], [-2.74, 1.58, 12.65], [-5.48, 3.16, 13.81], [-4.6, 0.5, 13.96], [-0.87, 0.5, 13.96], [-2.74, 3.74, 13.96], [-3.62, 1.07, 15.21], [-1.85, 1.07, 15.21], [-2.74, 2.6, 15.21], [-5.48, 3.16, 15.9], [-6.76, 2.42, 16.24], [-4.19, 2.42, 16.24], [-5.48, 4.64, 16.24], [-4.19, 0.74, 16.88], [-1.28, 0.74, 16.88], [-2.74, 3.26, 16.88], [-5.48, 0.0, 17.22], [-1.85, 2.09, 17.91], [-3.62, 2.09, 17.91], [-2.74, 0.56, 17.91], [-6.35, 2.66, 19.17], [-4.6, 2.66, 19.17], [-5.48, 4.17, 19.17], [-5.48, 0.0, 19.31], [-2.74, 1.58, 20.47], [-4.6, 3.66, 20.61], [-6.35, 3.66, 20.61], [-5.48, 2.16, 20.61], [-3.62, 4.23, 21.86], [-7.33, 4.24, 21.86], [-5.48, 1.02, 21.85], [-2.74, 1.58, 22.56], [-4.02, 0.84, 22.89], [-1.46, 0.84, 22.9], [-2.74, 3.06, 22.9], [-4.19, 3.9, 23.51], [-6.76, 3.91, 23.51], [-5.48, 1.67, 23.52], [-5.48, 3.16, 23.76], [-4.59, 0.52, 24.58], [-0.9, 0.5, 24.6], [-2.73, 3.7, 24.62], [-3.66, 1.03, 25.91], [-1.96, 0.96, 25.88], [-2.78, 2.55, 25.94], [-5.36, 3.44, 25.72], [-5.5, 0.01, 7.26], [-4.67, -2.69, 7.36], [-6.28, -2.69, 7.37], [-5.47, 5.4, 7.37], [-0.87, 2.66, 8.51], [-7.34, -2.08, 8.51], [-8.21, -0.57, 8.51], [-5.48, -0.0, 9.33], [-6.76, -0.74, 9.6], [-1.45, 4.0, 9.6], [-8.21, -3.25, 9.6], [-4.19, 7.06, 10.21], [-6.76, -2.42, 10.21], [-5.48, 4.84, 10.21], [-5.47, 6.32, 10.56], [-7.33, -1.07, 11.26], [-0.88, 3.67, 11.26], [-8.21, -2.6, 11.26], [-6.35, -0.5, 12.51], [-1.87, 4.24, 12.51], [-8.21, -3.74, 12.51], [-5.48, 6.32, 12.65], [0.0, 3.16, 13.81], [-7.34, 5.25, 13.96], [-3.61, 5.25, 13.96], [-5.48, -1.01, 13.96], [-6.36, 5.81, 15.21], [-4.59, 5.81, 15.21], [-5.48, -2.14, 15.21], [0.0, 3.16, 15.9], [-1.28, 2.42, 16.24], [-6.93, -2.32, 16.24], [0.0, 4.64, 16.24], [-6.93, 5.48, 16.88], [-4.02, 5.48, 16.88], [-5.48, -1.48, 16.88], [-8.21, -4.74, 17.22], [-4.59, 6.83, 17.91], [-6.36, -2.65, 17.91], [-5.48, 5.3, 17.91], [-0.87, 2.66, 19.17], [-7.34, -2.08, 19.17], [-8.21, -0.57, 19.17], [-8.21, 4.74, 19.31], [-5.48, -3.16, 20.47], [-7.34, -1.08, 20.61], [-0.87, 3.66, 20.61], [0.0, 2.16, 20.61], [-6.36, -0.51, 21.85], [-1.86, 4.23, 21.86], [-0.0, 1.02, 21.86], [-5.48, -3.16, 22.56], [-6.76, -3.9, 22.9], [-4.19, 5.58, 22.9], [-5.48, -1.68, 22.89], [-6.92, -0.84, 23.52], [-1.28, 3.91, 23.51], [-0.0, 1.68, 23.52], [-8.21, -1.58, 23.76], [-7.33, -4.22, 24.6], [-3.64, 5.26, 24.62], [-5.48, -1.03, 24.58], [-6.39, -3.54, 25.88], [-4.61, 5.88, 25.94], [-5.48, -2.09, 25.9], [-0.29, 3.16, 25.72], [-0.03, 0.01, 7.26], [-7.41, 2.05, 7.36], [-0.8, 6.79, 7.37], [-8.21, 0.66, 7.37], [-3.61, 7.4, 8.51], [-1.87, 7.4, 8.51], [-2.74, -0.57, 8.51], [-8.21, 4.74, 9.33], [-1.29, 8.74, 9.6], [-4.19, -0.74, 9.6], [-2.74, 6.23, 9.6], [-6.93, 2.32, 10.21], [-1.28, 7.06, 10.21], [-8.21, 0.1, 10.21], [-8.21, 1.58, 10.56], [-1.85, 8.41, 11.26], [-3.62, -1.07, 11.26], [-2.74, 6.89, 11.26], [-0.87, 8.98, 12.51], [-4.6, -0.5, 12.51], [-2.74, 5.75, 12.51], [-8.21, 1.58, 12.65], [-2.74, 7.9, 13.81], [-1.87, 5.25, 13.96], [-6.35, 0.5, 13.96], [-8.21, 3.74, 13.96], [-0.89, 5.81, 15.21], [-7.33, 1.07, 15.21], [0.0, 7.35, 15.21], [-2.74, 7.9, 15.9], [-4.02, 7.16, 16.24], [-1.45, 7.16, 16.24], [-2.74, -0.1, 16.24], [-1.45, 5.48, 16.88], [-6.76, 0.74, 16.88], [-8.21, 3.26, 16.88], [-2.74, 4.74, 17.22], [-7.33, 2.09, 17.91], [-0.89, 6.83, 17.91], [-8.21, 0.56, 17.91], [-3.61, 7.4, 19.17], [-1.87, 7.4, 19.17], [-2.74, -0.57, 19.17], [-2.74, 4.74, 19.31], [0.0, 6.32, 20.47], [-1.87, 8.41, 20.61], [-3.61, -1.08, 20.61], [-2.74, 6.9, 20.61], [-0.88, 8.98, 21.86], [-4.6, -0.51, 21.85], [-2.74, 5.76, 21.86], [-0.0, 6.32, 22.56], [-1.28, 5.58, 22.9], [-6.93, 0.84, 22.89], [-8.21, 3.06, 22.9], [-1.45, 8.64, 23.52], [-4.03, -0.84, 23.52], [-2.74, 6.42, 23.51], [-2.74, 7.9, 23.76], [-1.84, 5.27, 24.62], [-6.37, 0.51, 24.58], [-8.2, 3.71, 24.6], [-0.82, 5.8, 25.94], [-7.29, 1.07, 25.9], [-8.07, 2.58, 25.88], [-2.59, 7.67, 25.72], [-2.71, 4.71, 37.56], [-1.24, 5.07, 35.59], [-2.29, 6.17, 33.61], [-2.72, 4.73, 31.67], [-1.24, 4.99, 29.71], [-2.06, 6.08, 27.71], [-4.61, 2.88, 37.56], [-3.13, 3.25, 35.59], [-4.18, 4.35, 33.61], [-4.63, 2.85, 31.64], [-3.25, 3.33, 29.7], [-4.24, 4.67, 27.72], [-2.08, 2.15, 37.56], [-0.61, 2.52, 35.59], [-1.66, 3.62, 33.61], [-2.03, 2.23, 31.62], [-0.45, 2.6, 29.6], [-1.93, 3.51, 27.7], [-6.5, 1.06, 37.56], [-5.03, 1.42, 35.59], [-6.08, 2.52, 33.61], [-6.54, 1.07, 31.61], [-5.15, 1.41, 29.59], [-6.62, 2.27, 27.56], [-3.98, 0.33, 37.56], [-2.5, 0.69, 35.59], [-3.55, 1.79, 33.61], [-3.98, 0.38, 31.61], [-2.47, 0.9, 29.65], [-4.06, 2.19, 27.63], [-1.45, -0.4, 37.56], [-8.19, 4.71, 35.59], [-1.02, 1.06, 33.61], [-1.46, -0.34, 31.62], [-8.21, 4.75, 29.62], [-0.82, 1.25, 27.62], [-0.18, 3.98, 37.56], [-6.92, -0.4, 35.59], [-7.97, 0.7, 33.61], [-0.14, 4.01, 31.64], [-6.84, -0.45, 29.59], [-8.07, 0.14, 27.64], [-5.87, -1.49, 37.56], [-4.4, -1.13, 35.59], [-5.45, -0.03, 33.61], [-5.85, -1.5, 31.61], [-4.37, -0.98, 29.61], [-5.46, -0.0, 27.4], [-3.34, 7.26, 37.56], [-1.87, 7.63, 35.59], [-2.92, -0.76, 33.61], [-3.38, 7.32, 31.65], [-1.99, 7.77, 29.61], [-2.94, -0.14, 27.57], [-0.82, 6.53, 37.56], [-7.56, 2.15, 35.59], [-0.39, 7.99, 33.61], [-0.91, 6.57, 31.61], [-7.74, 2.13, 29.65], [-0.66, 8.17, 27.62], [-7.77, -3.32, 37.56], [-6.29, -2.95, 35.59], [-7.34, -1.86, 33.61], [-7.74, -3.31, 31.61], [-6.17, -3.05, 29.64], [-6.87, -2.13, 27.56], [-5.24, 5.44, 37.56], [-3.76, 5.8, 35.59], [-4.81, -2.58, 33.61], [-5.23, 5.38, 31.61], [-3.68, 5.9, 29.7], [-4.3, -2.32, 27.64], [-7.13, 3.61, 37.56], [-5.66, 3.98, 35.59], [-6.71, 5.08, 33.61], [-7.18, 3.61, 31.61], [-5.73, 3.83, 29.6], [-6.75, 4.84, 27.62]], "largest_force_eV_per_A": 0.015}, "notes_on_the_results": {"known_limit": "Against measurements of liquid metals on crystals with a gap, this method's works of separation did worse than predicting no change. They are those of ideal, clean faces, and can be many times the measured ones, above all on diamond, SiC and nitrides. Our DFT code often warns that a k-mesh, which is shifted off Γ, lacks the crystal's symmetry. For 107 bulk crystals with that warning, the HSE06 gaps were within 0.1 eV of VASP's. Its effect on the slabs is untested. ", "warnings": ["The slab of MgB₉N carries a field, by which its levels are put 0.13 eV lower at the interface than in its middle. The values are less sure for that.", "Alone, the slab of MgB₉N has states deep in its gap, as a face that isn't fully reconstructed does. Its bare levels, the dipole and the work may therefore be far from a real surface's."]}, "run_times": ["structure search with the learned potential PET-MAD and D3 (276 atoms): 651 s on 16 vCPUs (AMD EPYC).", "r²SCAN+rVV10 potentials and edges of a bulk crystal in our DFT code (22 atoms): 4 s on 16 vCPUs (AMD EPYC).", "HSE06 band edges of a bulk crystal in our DFT code (22 atoms): 10 s on 16 vCPUs (Intel Xeon).", "r²SCAN+rVV10 relaxation of a slab in our DFT code, 4 runs (78 to 276 atoms): 27 to 592 s each on 16 vCPUs (AMD EPYC, Intel Xeon).", "r²SCAN+rVV10 single point of a slab in our DFT code, 3 runs (78 to 276 atoms): 49 to 810 s each on 16 vCPUs (AMD EPYC)."]}